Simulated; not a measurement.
{"formula": "Ba2YGaO5", "space_group": "P2_1/c", "property": "Bader charges", "method": {"name": "r²SCAN, with Bader's analysis of the density", "program": "our DFT code", "known_error": "In our tests on over 100 crystals, our DFT code's and VASP's mean charges of an element differed by 0.01 e in the median, and by about 0.3 e at most, in perchlorates, where our DFT code's match a calculation with all the electrons."}, "notes": ["A Bader charge is not an oxidation state: in a salt it's usually smaller, and in an alloy it also counts how the atoms share the space.", "Our own script averages the atoms' charges, and gives any maximum of the density on a bond between two like atoms of a non-metal or metalloid to those atoms.", "The remaining notes are on the crystal's structure and ground state.", "The gap in r²SCAN is typically 20 to 30% too narrow, by our tests."], "structure": {"cell": {"a": 7.773, "b": 6.072, "c": 14.604, "beta": 120.36}, "sites": [["Ba", "4e", 0.1148, 0.2422, 0.1198], ["Ba", "4e", 0.3664, 0.7395, 0.349], ["Y", "4e", 0.1375, 0.2487, 0.3713], ["Ga", "4e", 0.3398, 0.7371, 0.083], ["O", "4e", 0.0252, 0.5461, 0.7727], ["O", "4e", 0.1639, 0.7348, 0.633], ["O", "4e", 0.2561, 0.5456, 0.479], ["O", "4e", 0.2868, 0.0382, 0.5192], ["O", "4e", 0.3905, 0.2351, 0.8246]], "relaxed_in": "r²SCAN", "starting_structure": "a guess, made by putting other elements into another crystal's structure, and relaxing or resizing it with learned potentials"}, "values": {"mean_charges_e": {"Ba": 1.55, "Y": 2.2, "Ga": 1.84, "O": -1.43}, "mean_basin_volumes_Å3": {"Ba": 24.4, "Y": 12.3, "Ga": 9.2, "O": 15.7}}, "ground_state": {"method": "r²SCAN", "program": "our DFT code", "energy_above_hull_meV_per_atom": 0, "magnetic_order": "none"}, "run_times": {"this_property": ["Our DFT code, r²SCAN single point with Bader charges (36 atoms, 72 k-points): 30 s on 16 vCPUs (AMD EPYC)."]}}